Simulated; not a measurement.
{"material": "P6₃/mmc BaAgP(10-10) on P4/nmm AcOBr(001)", "family": "junctions of semiconductors and insulators", "design": {"substrate": "AcOBr", "film": "BaAgP", "fit": 1}, "method": "One abrupt interface between two stoichiometric slabs in vacuum, at 0 K, with the film strained to the substrate. Indices are on the axes of each space group's standard setting. Each crystal was relaxed beforehand in r²SCAN+rVV10 in VASP. The learned potential PET-MAD ranked its faces and endings, and with D3 chose the arrangement, and but for magnetic metals and some other magnets set the film's thinning and inner displacements and each slab's far face, which DFT holds as they are. r²SCAN+rVV10 in our DFT code (PAW, 480 eV, dipole correction) relaxed up to 6 Å on each side of the interface, and the same atoms of each slab alone, for up to three pairs of endings. The values are those of the pair with the highest work of separation less the cost of its two cuts, which is the potential's less what the bare slabs gain in DFT. Band edges are those of the unstrained bulk crystals in HSE06, plus any spin–orbit shift from r²SCAN in VASP, lined up by the atoms' potentials in each slab's middle, and followed to the interface along any field there.", "check_against_measurements": {"summary": "The valence offsets were compared with published measurements on 103 pairs, whatever face was measured, and the conduction offsets on 40, many of them derived from measured gaps. They were 0.91 and 0.93 eV off (root mean square). Half of the valence offsets were within 0.38 eV, but 19 missed by over 1 eV, and the worst by 3.9 eV. Sorted afterwards, those with a face that is said to be made neutral by a partly filled plane, or with a warning of a field, did no better than predicting no change, and those with a gap of over 6 eV were about 1.2 eV off. The work and the dipole are unchecked. About a fifth of the library was added after this comparison: most of its magnets, ordered alloys and semimetals, every crystal of over 24 atoms, and those with Pr, Nd or a noble gas.", "properties": {"valence offset": {"bar": "missed, with a mean error in a change of 0.92 eV, against a bar of 0.35 and 1.76 for predicting no change", "least_change_taken_as_resolved": "0.95 eV"}, "conduction offset": {"bar": "missed, with a mean error in a change of 0.70 eV, against a bar of 0.35 and 1.42 for predicting no change", "least_change_taken_as_resolved": "0.95 eV"}}}, "warnings": ["Nothing tests how far the two crystals would react in time, or whether this interface could be grown. Other faces, endings or oxygen contents can give very different values."], "substrate": {"formula": "AcOBr", "space_group": "P4/nmm", "lattice_lengths_A": [4.295, 4.295, 7.497], "face": "(001)", "cells_in_the_ending": 1, "outer_planes_before_relaxing": "Br, Ac at 1.5 Å, O₂ at 2.7 Å", "on_the_relaxed_bare_face": "each element's outermost atom lies at a depth of 0.0 Å for Br, 1.6 Å for Ac and 2.8 Å for O", "hse06_gap_eV": 5.18, "r2scan_rvv10_gap_without_spin_orbit_coupling_eV": 4.58, "spin_orbit_coupling_included": true, "bare_ionisation_energy_eV": 7.48, "bare_electron_affinity_eV": 2.29}, "film": {"formula": "BaAgP", "space_group": "P6_3/mmc", "lattice_lengths_A": [4.484, 4.484, 8.865], "face": "(10-10)", "cells_in_the_ending": 1, "outer_planes_before_relaxing": "Ag, P at 1.3 Å, Ba₂ at 2.6 Å", "on_the_relaxed_bare_face": "each element's outermost atom lies at a depth of 0.0 Å for Ag, 1.1 Å for P and 2.3 Å for Ba", "note": "The lattice lengths are the unstrained crystal's, and the bare levels the strained film's.", "hse06_gap_eV": 0.73, "r2scan_rvv10_gap_without_spin_orbit_coupling_eV": 0.39, "spin_orbit_coupling_included": true, "bare_ionisation_energy_eV": 3.45, "bare_electron_affinity_eV": 2.71}, "fit": "1 cell of BaAgP(10-10) on 2 of AcOBr(001), with [1-210] along [100], in 36.9 Å² and 72 atoms; the film is strained by −3.1% and −4.2% in the plane and +2.5% along its normal", "values": {"valence_offset_eV": 4.28, "conduction_offset_eV": -0.17, "work_of_separation_J_per_m2": 0.42, "shortest_distance_across_A": 2.84, "interface_dipole_eV": 0.25, "alignment": "straddling (type I), with the lower conduction edge in BaAgP and the higher valence edge in BaAgP"}, "standard_errors": {}, "definitions": {"valence_offset_eV": "The film's valence edge less the substrate's.", "conduction_offset_eV": "The film's conduction edge less the substrate's.", "work_of_separation_J_per_m2": "The energy to part the interface into two relaxed slabs, with the film still strained.", "shortest_distance_across_A": "The shortest distance between an atom of the substrate and one of the film.", "interface_dipole_eV": "How far joining raises the film's levels against the substrate's, from where a common vacuum level puts them."}, "search": ["the learned potential PET-MAD, with D3's dispersion, relaxed 32 placings, and has a work of separation of 0.63 J/m² for this one", "AcOBr ends, before relaxing and in one cell of its face, in Br, Ac at 1.5 Å, O₂ at 2.7 Å", "BaAgP ends, before relaxing and in one cell of its face, in Ag, P at 1.3 Å, Ba₂ at 2.6 Å"], "other_endings": [], "bonding": "shortest distance across 2.84 Å (Ag–Br, the film's atom first); contacts within 1.17 times their covalent radii and 0.7 Å of both atoms' shortest: Ag–Br 5.4 per nm² at 2.84 Å", "structure": {"cell_A": [[4.295, 0.0, 0.0], [0.0, 8.589, 0.0], [0.0, 0.0, 60.48]], "symbols": "Br Ac O O Ac Br Br Ac O O Ac Br Br Ac O O Ac Br Br Ac O O Ac Br Br Ac O O Ac Br Br Ac O O Ac Br Ag P Ba Ba Ag P Ag P Ba Ba Ag P Ag P Ba Ba Ag P Ag P Ba Ba Ag P Ag P Ba Ba Ag P Ag P Ba Ba P Ag", "substrate_atoms": 36, "positions_from_the_learned_potential_A": [[2.14, 0.01, 7.08], [0.0, 2.15, 8.64], [0.01, 0.0, 9.86], [2.15, 2.15, 9.86], [2.15, 0.0, 11.11], [0.0, 2.15, 12.57], [2.15, 0.0, 14.59], [0.0, 2.15, 16.08], [0.0, 0.0, 17.33], [2.15, 2.15, 17.33], [2.15, 0.0, 18.57], [0.0, 2.15, 20.06], [2.15, 0.0, 22.08], [0.0, 2.19, 23.54], [0.01, 0.0, 24.68], [2.15, 2.19, 24.79], [2.15, 8.59, 25.91], [0.0, 1.78, 27.56], [2.14, 4.3, 7.08], [0.0, 6.45, 8.64], [0.01, 4.3, 9.86], [2.15, 6.45, 9.86], [2.15, 4.3, 11.11], [0.0, 6.44, 12.57], [2.15, 4.29, 14.59], [0.0, 6.44, 16.08], [0.0, 4.29, 17.33], [2.15, 6.44, 17.33], [2.15, 4.29, 18.57], [0.0, 6.44, 20.06], [2.15, 4.29, 22.08], [0.0, 6.41, 23.54], [0.01, 4.29, 24.88], [2.15, 6.4, 24.78], [2.15, 4.3, 26.11], [0.0, 6.81, 27.56], [2.14, 8.58, 53.4], [4.28, 8.58, 52.32], [2.14, 6.37, 51.03], [2.13, 2.2, 51.03], [4.28, 8.58, 49.71], [4.28, 4.29, 49.72], [2.14, 4.28, 48.35], [2.14, 8.59, 48.41], [4.28, 6.43, 47.05], [4.28, 2.14, 47.05], [2.13, 8.58, 45.73], [2.13, 4.29, 45.74], [4.28, 4.29, 44.4], [4.28, 8.58, 44.39], [2.13, 6.43, 43.08], [2.13, 2.14, 43.08], [4.28, 8.58, 41.75], [4.28, 4.29, 41.76], [2.13, 4.29, 40.43], [2.13, 8.58, 40.41], [4.28, 6.43, 39.1], [4.28, 2.14, 39.1], [2.13, 8.58, 37.77], [2.13, 4.29, 37.78], [4.28, 4.29, 36.45], [4.28, 8.58, 36.44], [2.13, 6.43, 35.12], [2.13, 2.14, 35.12], [4.29, 8.58, 33.83], [4.28, 4.29, 33.79], [2.14, 4.28, 32.5], [2.14, 8.59, 32.47], [4.28, 6.53, 31.12], [4.28, 2.03, 31.1], [2.14, 4.28, 29.96], [4.28, 4.29, 28.82]], "relaxed_positions_A": [[2.14, 0.01, 7.08], [0.0, 2.15, 8.64], [0.01, 0.0, 9.86], [2.15, 2.15, 9.86], [2.15, 0.0, 11.11], [0.0, 2.15, 12.57], [2.15, 0.0, 14.59], [0.0, 2.15, 16.08], [0.0, 0.0, 17.33], [2.15, 2.15, 17.33], [2.15, 0.0, 18.57], [0.0, 2.15, 20.06], [2.15, 0.0, 22.08], [-0.0, 2.18, 23.55], [-0.0, -0.0, 24.69], [2.15, 2.19, 24.8], [2.15, 8.59, 25.93], [-0.0, 1.82, 27.57], [2.14, 4.3, 7.08], [0.0, 6.45, 8.64], [0.01, 4.3, 9.86], [2.15, 6.45, 9.86], [2.15, 4.3, 11.11], [0.0, 6.44, 12.57], [2.15, 4.29, 14.59], [0.0, 6.44, 16.08], [0.0, 4.29, 17.33], [2.15, 6.44, 17.33], [2.15, 4.29, 18.57], [0.0, 6.44, 20.06], [2.15, 4.29, 22.08], [-0.0, 6.41, 23.55], [-0.0, 4.29, 24.91], [2.15, 6.4, 24.8], [2.15, 4.29, 26.13], [-0.0, 6.76, 27.57], [2.14, 8.58, 53.5], [4.29, 8.58, 52.41], [2.14, 6.38, 51.13], [2.14, 2.2, 51.12], [4.29, 8.58, 49.81], [4.29, 4.29, 49.82], [2.14, 4.29, 48.44], [2.14, 8.59, 48.5], [4.29, 6.44, 47.15], [4.29, 2.14, 47.15], [2.14, 8.58, 45.82], [2.14, 4.29, 45.84], [4.29, 4.29, 44.5], [4.29, 8.58, 44.49], [2.14, 6.44, 43.17], [2.14, 2.14, 43.17], [4.29, 8.58, 41.85], [4.29, 4.29, 41.86], [2.14, 4.29, 40.52], [2.14, 8.58, 40.51], [4.29, 6.44, 39.2], [4.29, 2.14, 39.2], [2.14, 8.58, 37.87], [2.14, 4.29, 37.88], [4.29, 4.29, 36.54], [4.29, 8.58, 36.53], [2.14, 6.44, 35.22], [2.14, 2.14, 35.22], [4.29, 8.59, 33.92], [4.29, 4.29, 33.88], [2.14, 4.29, 32.58], [2.14, 8.59, 32.57], [4.29, 6.54, 31.23], [4.29, 2.04, 31.22], [2.14, 4.29, 30.05], [4.29, 4.29, 28.97]], "largest_force_eV_per_A": 0.079}, "notes_on_the_results": {"warnings": ["In the slab of BaAgP, the elements' potentials have shifted from the bulk's by amounts that differ by 0.36 eV, and their mean places its edges."]}, "run_times": ["structure search with the learned potential PET-MAD and D3 (72 atoms): 94 s on 16 vCPUs (AMD EPYC).", "r²SCAN+rVV10 potentials and edges of a bulk crystal in our DFT code (6 atoms): 6 s on 16 vCPUs (AMD EPYC).", "HSE06 band edges of a bulk crystal in our DFT code (6 atoms): 75 s on 16 vCPUs (AMD EPYC).", "r²SCAN+rVV10 potentials and edges of a bulk crystal in our DFT code (6 atoms): 8 s on 16 vCPUs (AMD EPYC).", "HSE06 band edges of a bulk crystal in our DFT code (6 atoms): 8 s on 16 vCPUs (AMD EPYC).", "r²SCAN+rVV10 relaxation of a slab in our DFT code, 2 runs (36 to 72 atoms): 45 to 348 s each on 16 vCPUs (AMD EPYC).", "r²SCAN+rVV10 single point of a slab in our DFT code, 2 runs (36 to 72 atoms): 136 to 316 s each on 16 vCPUs (AMD EPYC, Intel Xeon).", "r²SCAN+rVV10 relaxation of a slab in our DFT code (36 atoms): 33 s on 16 vCPUs (AMD EPYC).", "r²SCAN+rVV10 single point of a slab in our DFT code (36 atoms): 30 s on 16 vCPUs (AMD EPYC)."]}